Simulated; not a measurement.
{"formula": "Na2LiAlAs2", "space_group": "Cmce", "property": "effective masses", "method": {"name": "r²SCAN without spin–orbit coupling or phonons, as the bare bands' conductivity masses, averaged over each edge's carriers at 300 K", "program": "The DFT code and BoltzTraP2 26.3.1", "known_error": "In our tests against HSE06 with spin–orbit coupling, r²SCAN's mean masses were 8% off for the electrons of 12 semiconductors and 13% off for the holes of nine, which were mostly too light."}, "notes": ["A carrier's mass is the harmonic mean over directions.", "The distance to the next band is the least at one k-point, among the states within 0.1 eV of the edge.", "The remaining notes are on the crystal's structure and ground state.", "The gap in r²SCAN is typically 20 to 30% too narrow, by our tests."], "caution": "The crystal's structure or ground state is in some doubt; see the notes after the results.", "structure": {"cell": {"a": 11.881, "b": 13.94, "c": 5.93}, "sites": [["Na", "8e", 0.25, 0.1796, 0.25], ["Na", "8f", 0, 0.1769, 0.7162], ["Li", "8d", 0.3806, 0, 0], ["Al", "8d", 0.1293, 0, 0], ["As", "8e", 0.25, 0.3957, 0.25], ["As", "8f", 0, 0.1066, 0.2164]], "relaxed_in": "r²SCAN", "starting_structure": "a guess, made by putting other elements into another crystal's structure, and relaxing or resizing it with learned potentials"}, "values": {"electron_mass_mₑ": 0.43, "electron_masses_by_direction_mₑ": {"along c": 0.29, "along a": 0.38, "along b": 1.1}, "electron_density_of_states_mass_mₑ": 0.49, "effective_density_of_conduction_states_at_300_K_per_cm3": 8.7e+18, "conduction_bottom_at": "Γ", "distance_to_the_next_conduction_band_eV": 0.04, "hole_mass_mₑ": 0.66, "hole_masses_by_direction_mₑ": {"along a": 0.44, "along c": 0.52, "along b": 3.0}, "hole_density_of_states_mass_mₑ": 2.4, "effective_density_of_valence_states_at_300_K_per_cm3": 9.5e+19, "valence_top_at": "Γ", "distance_to_the_next_valence_band_eV": 0.0}, "ground_state": {"method": "r²SCAN", "program": "dft", "energy_above_hull_meV_per_atom": 0, "magnetic_order": "none"}, "notes_on_the_results": {"notes": ["The remaining notes are on the crystal's structure and ground state.", "Learned potentials relaxed some other structures of this formula and put them higher, and DFT didn't calculate them, so one may still be lower."]}, "run_times": {"this_property": ["r²SCAN single point with band energies, 6 runs (24 atoms, 24 k-points): from 9 s (bands at 27 k-points) to 44 s (bands at 320 k-points) on 16 vCPUs (Intel Xeon), summing to 3.3 min.", "BoltzTraP2, band interpolation and Boltzmann transport (24 atoms, 8 bands, 686 irreducible k-points): 13 s on 4 vCPUs (AMD EPYC).", "Together these used 54 vCPU-minutes."]}}